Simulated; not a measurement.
{"formula": "MgGa4O7", "space_group": "C2/c", "property": "infrared spectrum", "method": {"name": "r²SCAN, from the harmonic vibrations at Γ and the Born charges", "program": "dft", "known_error": "In our tests of r²SCAN on 200 measured infrared and Raman lines of 41 crystals, half of the frequencies were within 1.6% and nine in ten within 7%, soft ones worst, but no intensity was compared with a measurement."}, "notes": ["By symmetry, the optical modes are 17Ag + 19Bg, seen in Raman spectra alone; and 16Au + 17Bu, seen in infrared spectra alone.", "Only a few kinds of bond are examined in naming a mode's motion, so it may also stretch others.", "The lines are at their harmonic, transverse frequencies. Stability away from Γ wasn't calculated. Intensities are areas, averaged over directions and for a mole of the formula as it's written. A relative one has the largest as 100, and is null where symmetry forbids the line. Brackets give the direction of the field that is absorbed. Only the main shares of the kinetic energy are given.", "The remaining notes are on the crystal's structure and ground state.", "The gap in r²SCAN is typically 20 to 30% too narrow, by our tests."], "caution": "Some of these results are doubtful; see the notes after them.", "structure": {"cell": {"a": 12.581, "b": 8.856, "c": 5.471, "beta": 104.97}, "sites": [["Mg", "4e", 0, 0.2194, 0.25], ["Ga", "8f", 0.1212, 0.4359, 0.7133], ["Ga", "8f", 0.1465, 0.0836, 0.8319], ["O", "4e", 0, 0.4541, 0.25], ["O", "8f", 0.1014, 0.2414, 0.6141], ["O", "8f", 0.1053, 0.0849, 0.1302], ["O", "8f", 0.1994, 0.4364, 0.0553]], "relaxed_in": "r²SCAN", "starting_structure": "a guess, made by putting other elements into another crystal's structure, and relaxing or resizing it with learned potentials"}, "values": {"infrared_active_lines": 33, "strongest_line_cm-1": 570, "its_intensity_km_per_mol": 1169, "total_intensity_km_per_mol": 6810, "highest_polar_longitudinal_frequency_cm-1": 824, "lines": [{"frequency_cm-1": 78, "symmetry": "Bu (⊥ b)", "relative_intensity": 27, "raman_active": false, "kinetic_energy": "O 54%, Ga 45%"}, {"frequency_cm-1": 90, "symmetry": "Ag", "relative_intensity": null, "raman_active": true, "kinetic_energy": "Ga 83%, O 15%"}, {"frequency_cm-1": 103, "symmetry": "Bg", "relative_intensity": null, "raman_active": true, "kinetic_energy": "Ga 68%, O 29%"}, {"frequency_cm-1": 113, "symmetry": "Bg", "relative_intensity": null, "raman_active": true, "kinetic_energy": "Ga 62%, O 35%"}, {"frequency_cm-1": 120, "symmetry": "Ag", "relative_intensity": null, "raman_active": true, "kinetic_energy": "Ga 74%, O 25%"}, {"frequency_cm-1": 131, "symmetry": "Bu (⊥ b)", "relative_intensity": 6, "raman_active": false, "kinetic_energy": "O 57%, Ga 39%"}, {"frequency_cm-1": 132, "symmetry": "Bg", "relative_intensity": null, "raman_active": true, "kinetic_energy": "Ga 59%, O 36%"}, {"frequency_cm-1": 138, "symmetry": "Ag", "relative_intensity": null, "raman_active": true, "kinetic_energy": "Ga 68%, O 27%"}, {"frequency_cm-1": 141, "symmetry": "Bg", "relative_intensity": null, "raman_active": true, "kinetic_energy": "Ga 70%, O 23%"}, {"frequency_cm-1": 143, "symmetry": "Au (∥ b)", "relative_intensity": 0, "raman_active": false, "kinetic_energy": "Ga 69%, O 31%"}, {"frequency_cm-1": 148, "symmetry": "Ag", "relative_intensity": null, "raman_active": true, "kinetic_energy": "Ga 79%, O 19%"}, {"frequency_cm-1": 158, "symmetry": "Bu (⊥ b)", "relative_intensity": 0, "raman_active": false, "kinetic_energy": "Ga 59%, O 40%"}, {"frequency_cm-1": 173, "symmetry": "Bu (⊥ b)", "relative_intensity": 6, "raman_active": false, "kinetic_energy": "Ga 52%, O 48%"}, {"frequency_cm-1": 185, "symmetry": "Au (∥ b)", "relative_intensity": 0, "raman_active": false, "kinetic_energy": "Ga 65%, O 35%"}, {"frequency_cm-1": 187, "symmetry": "Bg", "relative_intensity": null, "raman_active": true, "kinetic_energy": "O 51%, Ga 43%"}, {"frequency_cm-1": 200, "symmetry": "Bu (⊥ b)", "relative_intensity": 19, "raman_active": false, "kinetic_energy": "O 64%, Ga 31%"}, {"frequency_cm-1": 203, "symmetry": "Au (∥ b)", "relative_intensity": 0, "raman_active": false, "kinetic_energy": "Ga 59%, O 40%"}, {"frequency_cm-1": 219, "symmetry": "Ag", "relative_intensity": null, "raman_active": true, "kinetic_energy": "O 59%, Ga 36%"}, {"frequency_cm-1": 219, "symmetry": "Bg", "relative_intensity": null, "raman_active": true, "kinetic_energy": "Ga 47%, Mg 27%, O 26%"}, {"frequency_cm-1": 228, "symmetry": "Au (∥ b)", "relative_intensity": 0, "raman_active": false, "kinetic_energy": "O 50%, Ga 47%"}, {"frequency_cm-1": 243, "symmetry": "Bu (⊥ b)", "relative_intensity": 4, "raman_active": false, "kinetic_energy": "Ga 55%, O 34%"}, {"frequency_cm-1": 249, "symmetry": "Bg", "relative_intensity": null, "raman_active": true, "kinetic_energy": "Ga 37%, O 33%, Mg 30%"}, {"frequency_cm-1": 250, "symmetry": "Au (∥ b)", "relative_intensity": 17, "raman_active": false, "kinetic_energy": "O 69%, Ga 23%"}, {"frequency_cm-1": 251, "symmetry": "Ag", "relative_intensity": null, "raman_active": true, "kinetic_energy": "O 79%, Ga 16%"}, {"frequency_cm-1": 274, "symmetry": "Au (∥ b)", "relative_intensity": 0, "raman_active": false, "kinetic_energy": "O 54%, Ga 38%"}, {"frequency_cm-1": 276, "symmetry": "Bu (⊥ b)", "relative_intensity": 12, "raman_active": false, "kinetic_energy": "O 60%, Ga 24%, Mg 16%"}, {"frequency_cm-1": 276, "symmetry": "Bg", "relative_intensity": null, "raman_active": true, "kinetic_energy": "O 77%, Ga 18%"}, {"frequency_cm-1": 280, "symmetry": "Ag", "relative_intensity": null, "raman_active": true, "kinetic_energy": "Ga 73%, O 23%"}, {"frequency_cm-1": 288, "symmetry": "Bu (⊥ b)", "relative_intensity": 16, "raman_active": false, "kinetic_energy": "Ga 47%, O 38%, Mg 15%"}, {"frequency_cm-1": 289, "symmetry": "Au (∥ b)", "relative_intensity": 0, "raman_active": false, "kinetic_energy": "Ga 70%, O 29%"}, {"frequency_cm-1": 302, "symmetry": "Ag", "relative_intensity": null, "raman_active": true, "kinetic_energy": "O 73%, Ga 27%"}, {"frequency_cm-1": 320, "symmetry": "Bg", "relative_intensity": null, "raman_active": true, "kinetic_energy": "O 44%, Ga 40%, Mg 16%"}, {"frequency_cm-1": 328, "symmetry": "Bu (⊥ b)", "relative_intensity": 9, "raman_active": false, "kinetic_energy": "Mg 74%"}, {"frequency_cm-1": 342, "symmetry": "Ag", "relative_intensity": null, "raman_active": true, "kinetic_energy": "Ga 50%, O 40%"}, {"frequency_cm-1": 359, "symmetry": "Bu (⊥ b)", "relative_intensity": 3, "raman_active": false, "kinetic_energy": "Mg 50%, Ga 28%, O 21%"}, {"frequency_cm-1": 363, "symmetry": "Au (∥ b)", "relative_intensity": 0, "raman_active": false, "kinetic_energy": "Mg 51%, Ga 29%, O 20%"}, {"frequency_cm-1": 367, "symmetry": "Bg", "relative_intensity": null, "raman_active": true, "kinetic_energy": "Mg 42%, Ga 41%, O 17%"}, {"frequency_cm-1": 373, "symmetry": "Ag", "relative_intensity": null, "raman_active": true, "kinetic_energy": "Mg 61%, O 24%, Ga 15%"}, {"frequency_cm-1": 376, "symmetry": "Au (∥ b)", "relative_intensity": 7, "raman_active": false, "kinetic_energy": "Ga 65%, O 18%, Mg 18%"}, {"frequency_cm-1": 389, "symmetry": "Bg", "relative_intensity": null, "raman_active": true, "kinetic_energy": "O 47%, Mg 33%, Ga 20%"}, {"frequency_cm-1": 404, "symmetry": "Bg", "relative_intensity": null, "raman_active": true, "kinetic_energy": "O 51%, Ga 31%, Mg 18%"}, {"frequency_cm-1": 503, "symmetry": "Au (∥ b)", "relative_intensity": 16, "raman_active": false, "kinetic_energy": "O 88%", "motion": "stretches Ga–O"}, {"frequency_cm-1": 519, "symmetry": "Ag", "relative_intensity": null, "raman_active": true, "kinetic_energy": "O 80%, Ga 19%", "motion": "stretches Ga–O"}, {"frequency_cm-1": 528, "symmetry": "Bu (⊥ b)", "relative_intensity": 99, "raman_active": false, "kinetic_energy": "O 83%", "motion": "stretches Ga–O"}, {"frequency_cm-1": 547, "symmetry": "Ag", "relative_intensity": null, "raman_active": true, "kinetic_energy": "O 86%", "motion": "stretches Ga–O"}, {"frequency_cm-1": 556, "symmetry": "Bg", "relative_intensity": null, "raman_active": true, "kinetic_energy": "O 82%, Ga 17%", "motion": "stretches Ga–O"}, {"frequency_cm-1": 565, "symmetry": "Au (∥ b)", "relative_intensity": 80, "raman_active": false, "kinetic_energy": "O 78%, Ga 19%", "motion": "stretches Ga–O"}, {"frequency_cm-1": 570, "symmetry": "Bu (⊥ b)", "relative_intensity": 100, "raman_active": false, "kinetic_energy": "O 84%", "motion": "stretches Ga–O"}, {"frequency_cm-1": 587, "symmetry": "Ag", "relative_intensity": null, "raman_active": true, "kinetic_energy": "O 91%", "motion": "stretches Ga–O"}, {"frequency_cm-1": 594, "symmetry": "Bg", "relative_intensity": null, "raman_active": true, "kinetic_energy": "O 83%", "motion": "stretches Ga–O"}, {"frequency_cm-1": 599, "symmetry": "Bu (⊥ b)", "relative_intensity": 16, "raman_active": false, "kinetic_energy": "O 89%", "motion": "stretches Ga–O"}, {"frequency_cm-1": 600, "symmetry": "Ag", "relative_intensity": null, "raman_active": true, "kinetic_energy": "O 88%", "motion": "stretches Ga–O"}, {"frequency_cm-1": 626, "symmetry": "Bu (⊥ b)", "relative_intensity": 40, "raman_active": false, "kinetic_energy": "O 89%", "motion": "stretches Ga–O"}, {"frequency_cm-1": 631, "symmetry": "Bg", "relative_intensity": null, "raman_active": true, "kinetic_energy": "O 92%", "motion": "stretches Ga–O"}, {"frequency_cm-1": 634, "symmetry": "Au (∥ b)", "relative_intensity": 10, "raman_active": false, "kinetic_energy": "O 87%", "motion": "stretches Ga–O"}, {"frequency_cm-1": 651, "symmetry": "Au (∥ b)", "relative_intensity": 2, "raman_active": false, "kinetic_energy": "O 92%", "motion": "stretches Ga–O"}, {"frequency_cm-1": 651, "symmetry": "Bg", "relative_intensity": null, "raman_active": true, "kinetic_energy": "O 92%", "motion": "stretches Ga–O"}, {"frequency_cm-1": 657, "symmetry": "Bu (⊥ b)", "relative_intensity": 30, "raman_active": false, "kinetic_energy": "O 88%", "motion": "stretches Ga–O"}, {"frequency_cm-1": 659, "symmetry": "Ag", "relative_intensity": null, "raman_active": true, "kinetic_energy": "O 89%", "motion": "stretches Ga–O"}, {"frequency_cm-1": 680, "symmetry": "Au (∥ b)", "relative_intensity": 2, "raman_active": false, "kinetic_energy": "O 93%", "motion": "stretches Ga–O"}, {"frequency_cm-1": 685, "symmetry": "Bg", "relative_intensity": null, "raman_active": true, "kinetic_energy": "O 95%", "motion": "stretches Ga–O"}, {"frequency_cm-1": 694, "symmetry": "Ag", "relative_intensity": null, "raman_active": true, "kinetic_energy": "O 90%", "motion": "stretches Ga–O"}, {"frequency_cm-1": 717, "symmetry": "Au (∥ b)", "relative_intensity": 19, "raman_active": false, "kinetic_energy": "O 95%", "motion": "stretches Ga–O"}, {"frequency_cm-1": 719, "symmetry": "Bg", "relative_intensity": null, "raman_active": true, "kinetic_energy": "O 94%", "motion": "stretches Ga–O"}, {"frequency_cm-1": 740, "symmetry": "Bu (⊥ b)", "relative_intensity": 5, "raman_active": false, "kinetic_energy": "O 94%", "motion": "stretches Ga–O"}, {"frequency_cm-1": 758, "symmetry": "Bg", "relative_intensity": null, "raman_active": true, "kinetic_energy": "O 93%", "motion": "stretches Ga–O"}, {"frequency_cm-1": 762, "symmetry": "Au (∥ b)", "relative_intensity": 32, "raman_active": false, "kinetic_energy": "O 95%", "motion": "stretches Ga–O"}, {"frequency_cm-1": 784, "symmetry": "Bu (⊥ b)", "relative_intensity": 2, "raman_active": false, "kinetic_energy": "O 90%", "motion": "stretches Ga–O"}, {"frequency_cm-1": 797, "symmetry": "Ag", "relative_intensity": null, "raman_active": true, "kinetic_energy": "O 91%", "motion": "stretches Ga–O"}]}, "ground_state": {"method": "r²SCAN", "program": "dft", "energy_above_hull_meV_per_atom": 41, "magnetic_order": "none"}, "notes_on_the_results": {"notes": ["The second strongest line, at 528 cm⁻¹, is 99% as strong as the strongest, so a small error could make them change places.", "The Born charges, as means over directions and each element's atoms, are 2.13 for Mg, 2.80 for Ga and −1.90 for O. A line's dipole needn't follow from the mean Born charges, since their principal values run from −2.51 to −1.20 for O."]}, "run_times": {"this_property": ["r²SCAN DFPT Γ-point phonons, permittivity and Born charges with their ground state (24 atoms, 36 k-points, further k-points of its own for the field's response): 65 s on 16 vCPUs (AMD EPYC)."]}}